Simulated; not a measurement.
{"formula": "BaSrTi2O6", "space_group": "Fm-3m", "property": "relaxed structure and ground state", "method": {"name": "r²SCAN", "program": "dft", "in_general": "The crystal is relaxed with density functional theory in a plane-wave PAW code, using r²SCAN, a meta-GGA functional, with spin. DFT starts from a learned potential's guess (PET-MAD or PET-OMat) where that lies near the starting structure, and from the starting structure too where the guess goes far. A few collinear magnetic orders are tried wherever a moment survives, and the relaxation keeps the starting symmetry unless such an order lowers it. All this is at 0 K, for perfectly ordered crystals, without zero-point energy, spin–orbit coupling, a Hubbard U or long-range dispersion forces.", "caveats": ["The real crystal has Ba and Sr at random. This is an ordered cubic model of it, in which they alternate."]}, "structure": {"cell": {"a": 7.905}, "sites": [["Ba", "4a", 0, 0, 0], ["Sr", "4b", 0.5, 0.5, 0.5], ["Ti", "8c", 0.25, 0.25, 0.25], ["O", "24d", 0, 0.25, 0.25]], "relaxed_in": "r²SCAN", "starting_structure": "a guess, made by putting Sr on some of the Ba sites of a supercell of BaTiO3", "before_relaxation": {"space_group": "Fm-3m", "cell": {"a": 7.899}, "sites": [["Ba", "4a", 0, 0, 0], ["Sr", "4b", 0.5, 0.5, 0.5], ["Ti", "8c", 0.25, 0.25, 0.25], ["O", "24d", 0, 0.25, 0.25]]}}, "values": {"volume_Å3_per_atom": 12.35, "density_g_per_cm3": 5.6, "formation_energy_eV_per_atom": -3.419, "cohesive_energy_eV_per_atom": 6.44, "band_gap_eV": 2.21, "least_direct_gap_eV": 2.21, "magnetic_order": "none"}, "notes_on_the_results": {"notes": ["Relaxed BaSrTi₂O₆: space group Fm-3m, 10 atoms in the primitive cell, 12.35 Å³ per atom, 5.60 g/cm³", "Neighbours: Ba has 12 O at 2.79 Å [BaO₁₂ cuboctahedron]. Sr has 12 O at 2.79 Å [SrO₁₂ cuboctahedron]. Ti has 6 O at 1.98 Å [TiO₆ octahedron]. O has 2 Ti at 1.98 Å (180° apart), 2 Ba at 2.79 Å and 2 Sr at 2.79 Å. The shortest Ba–Ti distance is 3.42 Å, Sr–Ti 3.42 Å, Ba–Sr 3.95 Å and Ti–Ti 3.95 Å.", "Formation energy: −3.419 eV per atom, from bcc Ba (space group Im-3m), fcc Sr (space group Fm-3m, ferromagnetic in r²SCAN, unlike the real metal; the moments lower it by about 8 meV per atom), ω-Ti (space group P6/mmm, lower in r²SCAN than its usual form) and O₂ molecules.", "Magnetism: no moments survive from a start with parallel spins.", "Band gap (r²SCAN): 2.21 eV, direct, at Γ."]}, "run_times": {"this_calculation": ["The learned potential PET-MAD, first guess at the structure, which DFT may not use (10 atoms): 14 s on 4 vCPUs (AMD EPYC).", "r²SCAN single point, 2 runs (10 atoms): 6 s (4×4×4 k-mesh, spin-polarised) and 6 s (7×7×7 k-mesh) on 4 vCPUs (Intel Xeon).", "r²SCAN relaxation (10 atoms, 4×4×4 k-mesh, 2 steps): 6 s on 4 vCPUs (Intel Xeon).", "r²SCAN single point with band energies, 2 runs (10 atoms, 4×4×4 k-mesh): 5 s (bands at 2 k-points) and 6 s (bands at 32 k-points) on 4 vCPUs (Intel Xeon).", "Together these used 2.9 vCPU-minutes."]}}